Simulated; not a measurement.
{"formula": "Ag2ScTe3", "space_group": "C2/m", "property": "plasma frequency and Fermi velocity", "method": {"name": "r²SCAN+rVV10", "program": "The DFT code and BoltzTraP2 26.3.1", "known_error": "In our tests on 28 metals, its plasma frequencies missed the measured ones by 13% in the median and were mostly too high, most of all in the magnets Fe and FeSn, at 1.7 and 2.6 times the measured."}, "notes": ["BoltzTraP2 interpolated the bands from 1404 irreducible k-points. The sums over the Fermi surface are at 300 K, without spin–orbit coupling. The plasma frequency is Drude's, unscreened. All electrons are taken to have one mean free path λ, which isn't calculated. Correlations that make electrons heavier are left out."], "values": {"plasma_frequency_eV": 2.38, "rms_fermi_velocity_1e5_m_per_s": 3.84, "resistivity_times_mean_free_path_1e-16_ohm_m2": 34.4, "lowest_plasma_frequency_eV": 1.67, "highest_plasma_frequency_eV": 3.32, "resistivity_times_mean_free_path_along_best_axis_1e-16_ohm_m2": 17.9, "resistivity_times_mean_free_path_along_worst_axis_1e-16_ohm_m2": 67.1}, "structure": {"cell": {"a": 21.34, "b": 4.077, "c": 7.571, "beta": 92.98}, "sites": [["Ag", "4i", 0.0381, 0, 0.1602], ["Ag", "4i", 0.2942, 0, 0.5519], ["Sc", "4i", 0.3484, 0, 0.9426], ["Te", "4i", 0.0942, 0, 0.835], ["Te", "4i", 0.2448, 0, 0.2031], ["Te", "4i", 0.4209, 0, 0.6212]], "relaxed_in": "r²SCAN+rVV10", "starting_structure": "a guess, made by putting other elements into a known structure and scaling its cell"}, "ground_state": {"method": "r²SCAN+rVV10", "program": "dft", "energy_above_hull_meV_per_atom": 54, "magnetic_order": "none"}, "notes_on_the_results": {"notes": ["The plasma frequency is 3.32 eV along b, 1.77 at 21° from c and 1.67 at 4° from [101], with a root mean square of 2.38. On their own k-mesh, these sums have 0.40 states per eV and atom at the Fermi level.", "The resistivity times λ is 17.9 × 10⁻¹⁶ Ω m² along b, 60.5 at 26° from c and 67.1 at 9° from [101], with a harmonic mean of 34.4."]}, "run_times": {"this_property": ["r²SCAN+rVV10 single point with band energies, 8 runs (12 atoms, 144 k-points): from 11 s (bands at 69 k-points) to 32 s (bands at 702 k-points) on 16 vCPUs (AMD EPYC), summing to 3.1 min.", "BoltzTraP2, band interpolation and Boltzmann transport, 4 runs (12 atoms, 6 bands): from 2 s (69 irreducible k-points) to 8 s (1,404 irreducible k-points) on 4 vCPUs (Intel Xeon), summing to 17 s.", "Together these used 51 vCPU-minutes."]}}